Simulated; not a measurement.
{"material": "I-43d Y₂C₃(110) on I-42d CuInSe₂(110)", "family": "metals on semiconductors and insulators", "design": {"substrate": "CuInSe2", "film": "Y2C3", "fit": 1}, "method": "One abrupt interface between two stoichiometric slabs in vacuum, at 0 K, with the film strained to the substrate. Indices are on the axes of each space group's standard setting. Each crystal was relaxed beforehand in r²SCAN+rVV10 in VASP. The learned potential PET-MAD ranked its faces and endings, and with D3 chose the arrangement, and but for magnetic metals and some other magnets set the film's thinning and inner displacements and each slab's far face, which DFT holds as they are. r²SCAN+rVV10 in our DFT code (PAW, 480 eV, dipole correction) relaxed up to 6 Å on each side of the interface, and the same atoms of each slab alone, for up to three pairs of endings. The values are those of the pair with the highest work of separation less the cost of its two cuts, which is the potential's less what the bare slabs gain in DFT. Band edges are those of the unstrained bulk crystals in HSE06, plus any spin–orbit shift from r²SCAN in VASP, lined up by the atoms' potentials in each slab's middle, and followed to the interface along any field there.", "check_against_measurements": {"summary": "The barriers were compared with published measurements on 249 pairs, whatever face was measured and with a pair's two barriers related by its measured gap, and were 0.45 eV off for electrons and 0.53 for holes (root mean square), with the largest misses on wide gaps. Their differences between two substrates under one metal beat predicting none, though for electrons only narrowly without the gaps of over 5 eV, but those between two metals on one substrate didn't: they were 0.44 eV off against 0.38, though 70% of those measured at 0.2 eV or more had the right sign. The works were compared with those of 62 pairs, mostly from liquid drops on ceramics or glass and then raised by 28% (the median by which the solid metals' calculated surface energies exceed their liquids' measured surface tensions), and were 0.76 J/m² too high on average, most of all on nitrides, SiC and diamond, and their differences were worse than predicting none (1.04 against 0.54 J/m²). The dipole is unchecked. Where two metals' barriers were calculated to differ by 0.65 eV or more, the measured difference was typically a third of that, so a ranking of metals is the calculation's, and may not hold in real contacts. The 25 electron barriers that were calculated at 0.6 eV or less, with 1.5 eV or more for holes, were 0.5 eV too low on average. About a fifth of the library was added after this comparison: most of its magnets, ordered alloys and semimetals, every crystal of over 24 atoms, and those with Pr, Nd or a noble gas. Eleven electron barriers with those metals, seven of them Cr's, were then 0.77 eV off, or 0.43 without Cr on BN, which was 2.2 eV too low. Three more were stopped unfinished.", "properties": {"electron barrier": {"bar": "missed, with an error in a change of substrate of 0.63 eV, against a bar of 0.40 and 1.31 for predicting no change", "least_change_taken_as_resolved": "0.65 eV"}, "hole barrier": {"bar": "missed, with an error in a change of substrate of 0.80 eV, against a bar of 0.40 and 1.71 for predicting no change", "least_change_taken_as_resolved": "0.8 eV"}}, "failed": {"a barrier's change between two metals on one substrate": "an error of 0.44 eV, against a bar of 0.40 and 0.38 for predicting no change", "work of separation": "an error in a change of 1.04 J/m², against a bar of 0.45 and 0.54 for predicting no change"}}, "known_limit": "Against measurements of liquid metals on crystals with a gap, this method's works of separation did worse than predicting no change. They are those of ideal, clean faces, and can be many times the measured ones, above all on diamond, SiC and nitrides. Our DFT code often warns that a k-mesh, which is shifted off Γ, lacks the crystal's symmetry. For 107 bulk crystals with that warning, the HSE06 gaps were within 0.1 eV of VASP's. Its effect on the slabs is untested.", "warnings": ["Nothing tests how far the two crystals would react in time, or whether this interface could be grown. Other faces, endings or oxygen contents can give very different values."], "caution": "Some of these results are doubtful; see the notes after them.", "substrate": {"formula": "CuInSe2", "space_group": "I-42d", "lattice_lengths_A": [5.786, 5.786, 11.613], "face": "(110)", "cells_in_the_ending": 1, "outer_planes_before_relaxing": "CuInSe₂, CuInSe₂ at 2.2 Å", "on_the_relaxed_bare_face": "each element's outermost atom lies at a depth of 0.0 Å for Se, 0.9 Å for In and 0.9 Å for Cu", "hse06_gap_eV": 0.74, "r2scan_rvv10_gap_without_spin_orbit_coupling_eV": 0.03, "spin_orbit_coupling_included": true, "bare_ionisation_energy_eV": 5.55, "bare_electron_affinity_eV": 4.81}, "film": {"formula": "Y2C3", "space_group": "I-43d", "lattice_lengths_A": [8.221, 8.221, 8.221], "face": "(110)", "cells_in_the_ending": 1, "outer_planes_before_relaxing": "Y₂C, Y at 0.6 Å, C₃ at 1.4 Å, C at 1.7 Å", "on_the_relaxed_bare_face": "each element's outermost atom lies at a depth of 0.0 Å for Y and 0.2 Å for C", "note": "The lattice lengths are the unstrained crystal's, and the bare levels the strained film's.", "bare_work_function_eV": 2.99}, "fit": "1 cell of Y₂C₃(110) on 1 of CuInSe₂(110), with [1-1-1] along [1-11], in 47.5 Å² and 84 atoms; the film is strained by −0.1% and −0.5% in the plane and +1.0% along its normal", "values": {"electron_barrier_eV": -0.33, "hole_barrier_eV": 1.07, "work_of_separation_J_per_m2": 2.02, "shortest_distance_across_A": 1.96, "interface_dipole_eV": -1.49}, "standard_errors": {"electron_barrier_eV": 0.33, "hole_barrier_eV": 0.33, "interface_dipole_eV": 0.33}, "definitions": {"electron_barrier_eV": "The substrate's conduction edge less the Fermi level.", "hole_barrier_eV": "The Fermi level less the substrate's valence edge.", "work_of_separation_J_per_m2": "The energy to part the interface into two relaxed slabs, with the film still strained.", "shortest_distance_across_A": "The shortest distance between an atom of the substrate and one of the film.", "interface_dipole_eV": "How far joining raises the film's levels against the substrate's, from where a common vacuum level puts them.", "standard_errors": "Rough allowances for tied endings, a field in a slab, charge in r²SCAN's bands or a semimetal's gap on the k-mesh. They aren't statistical, and leave out the method's own error."}, "search": ["the learned potential PET-MAD, with D3's dispersion, relaxed 96 placings of 3 pairs of endings, and has a work of separation of 2.18 J/m² for this one", "CuInSe₂ ends, before relaxing and in one cell of its face, in CuInSe₂, CuInSe₂ at 2.2 Å", "Y₂C₃ ends, before relaxing and in one cell of its face, in Y₂C, Y at 0.6 Å, C₃ at 1.4 Å, C at 1.7 Å"], "other_endings": ["in the same DFT with Y₂C₃ ending in YC, Y at 0.6 Å, C₃ at 1.4 Å, C at 1.7 Å (the cut goes through a plane of Y₂C₂, and leaves it partly filled, with YC), which ranks 0.32 J/m² behind: electron barrier −0.18 eV, hole barrier 0.92 eV, dipole −2.27 eV and work of separation 1.85 J/m², with a bare work function of 2.37 eV for Y₂C₃ and C–Cu nearest across (its joined cell's furthest atom, of In, moved 1.26 Å; less sure, for charge in r²SCAN's own bands, a negative barrier and a rearranged joined cell)", "in the same DFT with Y₂C₃ ending in C, Y at 0.3 Å, C₃ at 1.1 Å, C at 1.5 Å, which ranks 0.81 J/m² behind: electron barrier −0.52 eV, hole barrier 1.26 eV, dipole −1.53 eV and work of separation 1.23 J/m², with a bare work function of 2.76 eV for Y₂C₃ and C–Cu nearest across (its joined cell's furthest atom, of C, moved 1.40 Å; less sure, for charge in r²SCAN's own bands, a negative barrier and a rearranged joined cell)"], "bonding": "shortest distance across 1.96 Å (C–Cu, the film's atom first); contacts within 1.17 times their covalent radii and 0.7 Å of both atoms' shortest: C–Cu 4.2 per nm² at 1.96–2.01 Å, Y–Se 12.6 per nm² at 2.78–3.33 Å, Y–In 2.1 per nm² at 3.10 Å", "structure": {"cell_A": [[7.103, 0.0, 0.0], [-2.39, 6.689, 0.0], [0.0, 0.0, 48.0]], "symbols": "Se Cu In Se Se Cu In Se Se Cu In Se Se Cu In Se Se Cu In Se Se Cu In Se Se Cu In Se Se Cu In Se Se Cu In Se Se Cu In Se Se Cu In Se C Y C C C C Y C Y Y C Y C C C C Y C Y Y C Y C C C C Y C Y Y C Y C C C C Y C Y Y", "substrate_atoms": 44, "positions_from_the_learned_potential_A": [[4.72, 4.08, 7.54], [2.67, 3.07, 8.26], [-1.91, 6.52, 8.24], [2.55, 0.93, 7.37], [1.19, 4.34, 9.58], [3.31, 0.13, 9.48], [5.92, 3.27, 9.68], [5.73, 0.69, 9.81], [2.28, 0.76, 11.58], [4.7, 6.68, 11.69], [2.36, 3.38, 11.7], [4.8, 4.27, 11.84], [5.99, 0.94, 13.63], [-1.2, 3.34, 13.75], [3.55, -0.0, 13.75], [1.1, 4.08, 13.88], [4.65, 4.08, 15.68], [2.36, 3.34, 15.8], [0.0, 0.0, 15.8], [2.44, 0.94, 15.92], [1.24, 4.28, 17.72], [3.55, 0.0, 17.84], [5.91, 3.34, 17.84], [5.85, 0.74, 17.97], [2.29, 0.74, 19.77], [0.0, 0.0, 19.89], [2.36, 3.34, 19.89], [4.79, 4.28, 20.01], [5.99, 0.94, 21.81], [-1.2, 3.34, 21.94], [3.55, -0.0, 21.94], [1.1, 4.08, 22.06], [4.6, 4.13, 23.78], [2.35, 3.32, 24.02], [7.06, 0.04, 24.03], [2.44, 0.95, 24.17], [1.2, 4.61, 25.64], [3.63, 0.37, 26.24], [-1.08, 3.43, 25.82], [6.01, 0.87, 26.32], [0.72, 6.19, 28.65], [-0.98, 4.76, 29.71], [2.3, 2.7, 27.1], [4.63, 4.07, 27.95], [0.55, 5.48, 40.63], [-1.32, 4.03, 40.51], [1.57, 6.05, 40.16], [3.5, 3.91, 39.67], [3.26, 2.67, 39.56], [-0.36, 2.21, 39.44], [3.62, 6.3, 38.9], [0.09, 1.72, 38.31], [2.51, 0.53, 38.42], [1.31, 3.89, 38.4], [-1.28, 5.02, 38.37], [4.88, 2.76, 37.58], [-1.72, 5.5, 37.2], [1.77, 5.83, 37.04], [4.74, 0.36, 36.94], [2.45, 2.44, 36.61], [0.17, 1.12, 35.97], [1.83, 2.95, 35.54], [-0.12, 4.83, 35.35], [3.44, 4.84, 35.41], [5.43, 2.91, 35.3], [3.66, 1.14, 34.75], [6.15, 2.57, 34.22], [1.42, 0.26, 34.04], [-1.78, 5.87, 33.87], [1.84, 5.55, 33.69], [1.32, 2.8, 33.06], [2.35, 5.0, 32.55], [4.92, 3.84, 32.49], [6.03, 0.48, 32.55], [3.68, 1.71, 32.2], [0.13, 6.22, 32.0], [2.82, 1.95, 31.16], [-0.47, 2.43, 31.26], [0.06, 3.56, 30.84], [4.83, 5.9, 30.69], [2.47, 4.56, 30.19], [3.87, 6.6, 30.11], [4.7, 1.59, 29.58], [1.1, 1.36, 29.65]], "relaxed_positions_A": [[4.72, 4.08, 7.54], [2.67, 3.07, 8.26], [-1.91, 6.52, 8.24], [2.55, 0.93, 7.37], [1.19, 4.34, 9.58], [3.31, 0.13, 9.48], [5.92, 3.27, 9.68], [5.73, 0.69, 9.81], [2.28, 0.76, 11.58], [4.7, 6.68, 11.69], [2.36, 3.38, 11.7], [4.8, 4.27, 11.84], [5.99, 0.94, 13.63], [-1.2, 3.34, 13.75], [3.55, 0.0, 13.75], [1.1, 4.08, 13.88], [4.65, 4.08, 15.68], [2.36, 3.34, 15.8], [0.0, 0.0, 15.8], [2.44, 0.94, 15.92], [1.24, 4.28, 17.72], [3.55, 0.0, 17.84], [5.91, 3.34, 17.84], [5.85, 0.74, 17.97], [2.29, 0.74, 19.77], [0.0, 0.0, 19.89], [2.36, 3.34, 19.89], [4.79, 4.28, 20.01], [5.99, 0.94, 21.81], [-1.2, 3.34, 21.94], [3.55, 0.0, 21.94], [1.1, 4.08, 22.06], [4.6, 4.12, 23.78], [2.34, 3.31, 24.0], [7.07, 0.03, 24.05], [2.44, 0.94, 24.19], [1.2, 4.59, 25.65], [3.59, 0.34, 26.3], [-1.08, 3.42, 25.82], [6.0, 0.85, 26.35], [0.69, 6.18, 28.72], [-1.04, 4.69, 29.7], [2.27, 2.68, 27.15], [4.59, 4.05, 27.92], [0.54, 5.46, 40.66], [-1.32, 4.01, 40.53], [1.56, 6.03, 40.19], [3.49, 3.89, 39.7], [3.25, 2.64, 39.58], [-0.36, 2.18, 39.46], [3.62, 6.28, 38.93], [0.09, 1.69, 38.34], [2.51, 0.5, 38.44], [1.31, 3.87, 38.42], [-1.28, 4.99, 38.4], [4.88, 2.73, 37.61], [-1.73, 5.48, 37.22], [1.77, 5.8, 37.06], [4.73, 0.34, 36.97], [2.44, 2.42, 36.63], [0.16, 1.09, 36.0], [1.83, 2.92, 35.57], [-0.12, 4.81, 35.38], [3.43, 4.81, 35.44], [5.43, 2.88, 35.33], [3.69, 1.13, 34.84], [6.12, 2.54, 34.23], [1.44, 0.24, 34.07], [-1.79, 5.89, 33.92], [1.79, 5.47, 33.72], [1.33, 2.81, 33.08], [2.4, 4.97, 32.61], [4.91, 3.8, 32.5], [6.01, 0.46, 32.58], [3.74, 1.63, 32.15], [0.13, 6.17, 32.01], [2.86, 2.03, 31.19], [-0.45, 2.4, 31.28], [0.02, 3.59, 30.92], [4.85, 5.91, 30.73], [2.49, 4.56, 30.19], [3.86, 6.57, 30.14], [4.7, 1.57, 29.58], [1.06, 1.35, 29.68]], "largest_force_eV_per_A": 0.077}, "notes_on_the_results": {"warnings": ["r²SCAN all but closes CuInSe₂'s gap, so its edges are less sure.", "The Fermi level has reached r²SCAN's own conduction band, whose carriers hold it back, so the barriers are less sure. The edges are read just behind the relaxed atoms.", "A negative barrier's size isn't reliable, since the edges were corrected after the charge had settled, and the k-mesh misses the band's extremum. It means that there is little or no barrier, and that the other is about the gap.", "The joined cell has rearranged, moving an atom of Cu in CuInSe₂ by 2.9 Å, and another search could end elsewhere."]}, "run_times": ["structure search with the learned potential PET-MAD and D3 (84 atoms): 347 s on 16 vCPUs (AMD EPYC).", "r²SCAN+rVV10 potentials and edges of a bulk crystal in our DFT code (8 atoms): 10 s on 16 vCPUs (AMD EPYC).", "HSE06 band edges of a bulk crystal in our DFT code (8 atoms): 13 s on 16 vCPUs (AMD EPYC).", "r²SCAN+rVV10 relaxation of a slab in our DFT code, 4 runs (44 to 84 atoms): 169 to 960 s each on 16 vCPUs (AMD EPYC, Intel Xeon).", "r²SCAN+rVV10 single point of a slab in our DFT code, 4 runs (44 to 84 atoms): 99 to 390 s each on 16 vCPUs (AMD EPYC, Intel Xeon).", "r²SCAN+rVV10 relaxation of a slab in our DFT code, 3 runs (40 atoms): 277 to 378 s each on 16 vCPUs (Intel Xeon).", "r²SCAN+rVV10 single point of a slab in our DFT code, 3 runs (40 atoms): 114 to 155 s each on 16 vCPUs (AMD EPYC, Intel Xeon)."]}